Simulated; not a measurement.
{"reaction": "Zr(CF3)Cl3 → Zr(CF3)Cl2 + Cl", "what": "Loss of Cl from trichloro(trifluoromethyl)zirconium as a radical, in the gas", "ligands": {"CF3": "trifluoromethyl"}, "about": "Each species is calculated as one uncharged molecule in vacuum, in its lowest form found, whatever its form in a real solid, liquid or vapour. Molecules are chosen to fill series, and some have never been made.", "series": ["Loss of Cl from M(CF3)Cl3 as a radical, in the gas", "Loss of X from Zr(CF3)X3 as a radical, in the gas", "Loss of Cl from ZrCl3Z as a radical, in the gas"], "method": {"program": "The DFT code, in Gaussian basis sets, with all electrons and scalar relativity (X2C).", "structures": "Shapes, conformers and spins were searched with the learned potential OrbMol-v2. The lowest few of each spin were then relaxed in PBE0-D3(BJ), which also gave the harmonic vibrations. That used x2c-TZVPPall on C and H, and the energies' basis on other atoms."}, "no_result": "No intact minimum of Zr(CF3)Cl2 was found: in PBE0-D3(BJ) it rearranged as it relaxed, with 1 C–F bond broken.", "run_times": ["search over shapes, conformers and spins, with the learned potential OrbMol-v2, 2 runs (7 to 8 atoms): 14 to 38 s each on 4 vCPUs (AMD EPYC).", "PBE0-D3(BJ) relaxations and vibrations, in the DFT code, 3 runs (1 to 8 atoms): 5 to 2,081 s each on 4 vCPUs (AMD EPYC, Intel Xeon).", "single points in four functionals, with PBE0's charges and bond orders, in the DFT code, 2 runs (1 to 8 atoms): 7 to 138 s each on 4 vCPUs (AMD EPYC, Intel Xeon)."]}